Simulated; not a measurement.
{"formula": "KLi3SiS4", "space_group": "P-1", "property": "relaxed structure and formation energy", "method": {"name": "r²SCAN", "program": "dft", "known_error": "On compounds other than oxides and halides in our tests, it missed measured formation enthalpies by 0.06 eV per atom and volumes by 1.6% on average. Its competing phases and elements may have used any of our builds. Put on one zero, their energies agreed within 0.13 meV per atom in nine of ten, but about one magnetic run in fifty ended in another state."}, "notes": ["The hull is built from a list of measured and predicted phases of these elements, in the same method. Most of those were relaxed by a learned potential and then loosely by DFT, which in a few left the potential's cell as it was.", "A label such as K1 counts that element's sites, in the structure's order.", "The formation energy is relative to bcc K, bcc Li, diamond Si and orthorhombic S₈.", "Our list of phases has no other structure of this formula, so none was compared.", "The gap in r²SCAN is typically 20 to 30% too narrow, by our tests."], "caution": "Some of these results are doubtful; see the notes after them.", "values": {"formation_energy_eV_per_atom": -1.37, "energy_above_hull_meV_per_atom": 0, "cohesive_energy_eV_per_atom": 3.82, "band_gap_eV": 4.07, "gap_is_direct": false, "least_direct_gap_eV": 4.17, "density_g_per_cm3": 1.92, "volume_Å3_per_atom": 20.73, "magnetic_order": "none", "dimensions_of_bonding": 3, "is_polar": false, "nearest_neighbours_Å": {"Si–S": 2.1, "Li–S": 2.38, "K–S": 3.2}, "neighbours": {"K1": "8 S at 3.22 to 3.75 Å and 5 Li at 3.76 to 3.91 Å [KS₈ cube; 3 more S at 4.40 to 4.53 Å]", "K2": "7 S at 3.20 to 3.49 Å [1 more S at 4.13 Å]", "Li1, Li2 and Li5": "4 S at 2.38 to 2.51 Å [LiS₄, with angles of 86 to 121°]", "Li3": "4 S at 2.39 to 2.72 Å [LiS₄, with angles of 86 to 122°]", "Li4 and Li6": "4 S at 2.40 to 2.62 Å [LiS₄, with angles of 86 to 123°]", "Si1 and Si2": "4 S at 2.10 to 2.15 Å [SiS₄ tetrahedron, angles 105 to 115°]", "S1, S2, S4, S5 and S8": "1 Si at 2.13 to 2.14 Å, 3 Li at 2.38 to 2.62 Å and 2 K at 3.22 to 3.60 Å", "S3": "1 Si at 2.10 Å, 2 Li at 2.39 Å and 2 K at 3.20 and 3.23 Å", "S6": "1 Si at 2.13 Å, 3 Li (2 at 2.46 and 1 at 2.56 Å) and 2 K at 3.37 and 3.75 Å", "S7": "1 Si at 2.15 Å, 4 Li at 2.43 to 2.72 Å and 1 K at 3.30 Å"}, "shortest_distances_of_other_pairs_Å": {"Li–Li": 2.93, "Li–Si": 3.03, "K–Li": 3.66, "K–Si": 3.77, "K–K": 3.78}, "lowest_mixture_of_other_formulas": [{"formula": "Li4SiS4", "space_group": "P-42_1c", "share_of_atoms": 0.667, "formation_energy_eV_per_atom": -1.344, "structure_is_by_analogy": true}, {"formula": "K3LiSiS4", "space_group": "P2_1/c", "share_of_atoms": 0.333, "formation_energy_eV_per_atom": -1.398, "structure_is_by_analogy": true}], "energy_above_that_mixture_meV_per_atom": -8}, "structure": {"cell": {"a": 7.218, "b": 9.062, "c": 11.85, "alpha": 83.63, "beta": 77.92, "gamma": 80.98}, "sites": [["K", "2i", 0.0223, 0.1252, 0.1341], ["K", "2i", 0.0373, 0.359, 0.3758], ["Li", "2i", 0.1518, 0.4536, 0.9025], ["Li", "2i", 0.1687, 0.1768, 0.6494], ["Li", "2i", 0.3255, 0.8854, 0.401], ["Li", "2i", 0.4216, 0.0393, 0.8801], ["Li", "2i", 0.4508, 0.5442, 0.3825], ["Li", "2i", 0.4918, 0.3219, 0.1144], ["Si", "2i", 0.1583, 0.7032, 0.1529], ["Si", "2i", 0.4251, 0.7884, 0.6413], ["S", "2i", 0.1294, 0.2035, 0.8588], ["S", "2i", 0.1688, 0.6971, 0.3321], ["S", "2i", 0.1839, 0.9268, 0.5983], ["S", "2i", 0.1943, 0.4824, 0.0978], ["S", "2i", 0.3322, 0.6032, 0.7548], ["S", "2i", 0.3558, 0.8355, 0.045], ["S", "2i", 0.4018, 0.3077, 0.5109], ["S", "2i", 0.4025, 0.1067, 0.2746]], "relaxed_in": "r²SCAN", "before_relaxation": {"source": "a guess, made by putting other elements into another crystal's structure, and relaxing or resizing it with learned potentials", "space_group": "P-1", "cell": {"a": 7.135, "b": 9.113, "c": 11.962, "alpha": 84.81, "beta": 77.02, "gamma": 80.58}, "sites": [["K", "2i", 0.0093, 0.1252, 0.1296], ["K", "2i", 0.024, 0.3736, 0.3723], ["Li", "2i", 0.1573, 0.4529, 0.9027], ["Li", "2i", 0.1832, 0.1744, 0.6482], ["Li", "2i", 0.2625, 0.919, 0.3976], ["Li", "2i", 0.4343, 0.04, 0.8779], ["Li", "2i", 0.4499, 0.5551, 0.381], ["Li", "2i", 0.4899, 0.324, 0.1147], ["Si", "2i", 0.1536, 0.7076, 0.1515], ["Si", "2i", 0.4367, 0.7804, 0.6403], ["S", "2i", 0.1412, 0.2031, 0.8564], ["S", "2i", 0.167, 0.7059, 0.3282], ["S", "2i", 0.1913, 0.9224, 0.6007], ["S", "2i", 0.1944, 0.4862, 0.0961], ["S", "2i", 0.3316, 0.604, 0.7559], ["S", "2i", 0.3465, 0.8413, 0.0411], ["S", "2i", 0.3812, 0.3241, 0.507], ["S", "2i", 0.3905, 0.1164, 0.2736]]}}, "notes_on_the_results": {"notes": ["DFT reaches this structure both by itself and after a learned potential has taken the relaxation's first steps. No distortion of lower symmetry was looked for, except any that an order of spins or orbitals brings, so the crystal may be unstable against one.", "The crystal's relaxation moved far from the starting structure.", "Through its 4 S, each Li shares edges with 0 to 2 Li and 0 to 1 Si, and corners with 4 to 8 Li (Li–S–Li 86 to 172°) and 2 to 4 Si. Through its 4 S, Si1 shares edges with 2 Li, and corners with 8 Li. Through its 4 S, Si2 shares edges with 3 Li, and corners with 6 Li. That count leaves out K.", "No moments survive from a start with parallel spins.", "The band gap is indirect, from a point near k = (0.1, 0.31, 0.44) to the zone-boundary point k = (0.5, 0, 0). The least direct gap lies at a point near k = (0.17, 0.17, 0.5). Here k is in the reciprocal axes of the conventional cell."]}, "run_times": {"relaxation_and_ground_state": ["The learned potential PET-MAD, first guess at the structure, which DFT may not use (36 atoms): 16 s on 4 vCPUs (Intel Xeon).", "r²SCAN single point, 3 runs (36 atoms): from 15 s (18 k-points, spin-polarised) to 17 s (60 k-points) on 16 vCPUs (Intel Xeon), summing to 48 s.", "r²SCAN relaxation, 2 runs (36 atoms): 17 s (18 k-points, 5 steps) and 18 s (12 k-points, 6 steps) on 16 vCPUs (Intel Xeon).", "r²SCAN single point with band energies, 3 runs (36 atoms, 18 k-points): from 17 s (bands at 31 k-points) to 41 s (bands at 68 k-points) on 16 vCPUs (Intel Xeon), summing to 79 s.", "Together these used 44 vCPU-minutes."]}}